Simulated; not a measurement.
{"formula": "NbZnGa", "space_group": "Amm2", "property": "plasma frequency and Fermi velocity", "method": {"name": "r²SCAN", "program": "The DFT code and BoltzTraP2 26.3.1", "known_error": "In our tests on 28 metals, its plasma frequencies missed the measured ones by 13% in the median and were mostly too high, most of all in the magnets Fe and FeSn, at 1.7 and 2.6 times the measured."}, "notes": ["BoltzTraP2 interpolated the bands from 1353 irreducible k-points. The sums over the Fermi surface are at 300 K, without spin–orbit coupling. The plasma frequency is Drude's, unscreened. All electrons are taken to have one mean free path λ, which isn't calculated. Correlations that make electrons heavier are left out."], "structure": {"cell": {"a": 8.325, "b": 5.025, "c": 8.61}, "sites": [["Nb", "4c", 0.1888, 0, 0], ["Nb", "4c", 0.3164, 0, 0.3297], ["Zn", "2a", 0, 0, 0.493], ["Zn", "2b", 0.5, 0, 0.8315], ["Zn", "4d", 0, 0.2392, 0.2526], ["Ga", "4c", 0.2418, 0, 0.668], ["Ga", "4e", 0.5, 0.2426, 0.075]], "relaxed_in": "r²SCAN", "starting_structure": "a guess, made by putting other elements into another crystal's structure, and relaxing or resizing it with learned potentials"}, "values": {"plasma_frequency_eV": 2.72, "rms_fermi_velocity_1e5_m_per_s": 4.3, "resistivity_times_mean_free_path_1e-16_ohm_m2": 30.0, "lowest_plasma_frequency_eV": 2.44, "highest_plasma_frequency_eV": 3.21, "resistivity_times_mean_free_path_along_best_axis_1e-16_ohm_m2": 23.5, "resistivity_times_mean_free_path_along_worst_axis_1e-16_ohm_m2": 35.0}, "ground_state": {"method": "r²SCAN", "program": "dft", "energy_above_hull_meV_per_atom": 15, "magnetic_order": "none"}, "notes_on_the_results": {"notes": ["The plasma frequency is 3.21 eV along a, 2.45 along c and 2.44 along b, with a root mean square of 2.72. On their own k-mesh, these sums have 0.23 states per eV and atom at the Fermi level.", "The resistivity times λ is 23.5 × 10⁻¹⁶ Ω m² along a, 34.8 along b and 35.0 along c, with a harmonic mean of 30.0."]}, "run_times": {"this_property": ["r²SCAN single point with band energies, 7 runs (12 atoms, 256 k-points): from 13 s (bands at 93 k-points) to 2.3 min (bands at 1,353 k-points) on 16 vCPUs (AMD EPYC), summing to 5.3 min.", "BoltzTraP2, band interpolation and Boltzmann transport, 4 runs (12 atoms, 4 bands): from 3 s (93 irreducible k-points) to 9 s (1,353 irreducible k-points) on 4 vCPUs (AMD EPYC), summing to 19 s.", "Together these used 87 vCPU-minutes."]}}